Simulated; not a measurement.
{"property": "local vibrational modes of a defect", "host": "α-quartz SiO₂", "formula": "SiO2", "defect": "an interstitial H", "symbol": "H_i", "charge": "-1", "space_group_of_the_host": "P3_221", "series": ["Local modes of an interstitial atom in α-quartz SiO₂", "Local modes of H_i in α-quartz SiO₂, by charge", "Local modes of H_i(-1) across hosts"], "method": "Every value is calculated by DFT, and not measured, in the plane-wave PAW program VASP 6.6.1, and is in the meta-GGA r²SCAN unless it's under another method's name. The cell has 72 sites, on the lattice of r²SCAN in our DFT code, with one mean-value k-point, a cutoff of 500 eV and the PAW files H_GW, O_GW_new and Si. Its charge has a uniform background, and its forces no correction for that. Each run began with a rough one in PBEsol, from neutral atoms, whose mismatch in charge can set off a BRMIX warning there. The form and spin that it starts from were the lowest at this charge in HSE06, in a search of many sites, shapes and spins in our DFT code, on an earlier build, in which this charge is stable for some Fermi levels. That leaves out states whose carrier spreads into the host's bands. Such a search misses a lower form in about 4% of cases. r²SCAN relaxed that start, and moved the light atom (H#1) by ±0.02 Å along three axes. The other force constants began as the perfect supercell's in r²SCAN, with guessed springs for new bonds. Those that a local mode needs were then calculated, by further moves along it, until at least 95% of it lay along calculated moves. That analysis is by our own code. To compare methods, the screened hybrid HSE06 and the GGAs PBEsol and RPBE were each set to relax the defect in that cell, and to move it there along the highest of those modes, up to three (only the highest of a degenerate set), allowing for a small change in their shape. All keep that one lattice. Each method's own would change its values. A stretch's anharmonic levels solve Schrödinger's equation on r²SCAN's curve along that mode alone. That leaves out its coupling to bends, rotation and the neighbours' own motion, which matters most for H between two atoms or in a strong hydrogen bond. There is no dispersion term, spin–orbit coupling, temperature or zero-point expansion of the lattice.", "lab_check": "For modes of H, r²SCAN passed a check against 43 measured lines, mostly stretches, in Si, Ge, III–V and II–VI compounds and oxides. Taking the anharmonic fundamental where one is given, it was 3.3% off on average and 12% at worst, and its changes between defects in one host were 15% off, with the right sign in all 61 that were over 3%. Ten of those stretches have only a harmonic value, which was 5% too high on average. With the same anharmonic shifts, HSE06 was about 4% off (mostly too high), PBEsol 6% (mostly too low) and RPBE 3%. Over both H and heavier atoms, 45 isotope shifts were 4.6% off. Most of the measured lines were read in abstracts, reviews and tables, and no mode in a gap of the host's bands was among them.", "known_error": "In 95 defects in oxides, nitrides and other crystals with wide gaps, a cell of about twice this size changed local modes by 0.5% on average and 2.6% at most, but for one that relaxed otherwise. A 2×2×2 k-mesh changed those of about 120 defects by 0.2% on average and 3% at most. Harder PAW files at 950 eV changed 115 defects' modes by 0.5% on average and 7% at most. Moving every atom changed three defects' by at most 0.2%. A mode near a band's edge can count as local in one cell and not in another, and one can be missed if it's weakly localised, above all in a gap, or if it lies mostly on a displaced neighbour. Under 1,000 cm⁻¹ HSE06's values, which come from its forces, are now and then rough. ", "definitions": "A local mode here lies outside the perfect crystal's phonon bands (over 1% above their top, or in a gap and 2.5% clear of them), and has at least 30% of its kinetic energy on the light atoms and their neighbours. The defect's other atoms may have modes of their own, which are given apart, and only where they were calculated and lie over 2% above the bands. The point group is that of the atoms within about 3 Å of the defect, to 0.05 Å. Modes that it makes degenerate are given as one, at their mean, since the cell's shape and its k-points can split them, and can lower the point group too. Wavenumbers are harmonic unless they're called anharmonic, and are for each element's commonest isotope. Whether a mode shows in infrared absorption or Raman scattering isn't calculated. A light atom's force constants and own wavenumbers are with every other atom held, along its three principal axes, and aren't lines of a spectrum. Its quartiles are those of the wavenumbers among which its kinetic energy along that axis is shared once all atoms move. Inside the host's bands these are rough, since they rest mostly on the perfect crystal's force constants, and are no sharp lines. A small v is a vacancy.", "structure_in_r²SCAN": {"shape": "One H lies between the sites, with 1 Si at 1.51 Å.", "point_group": "C1", "atoms_Å": {"H#1": "0.000 0.000 0.000", "Si#2": "-0.237 1.395 -0.534", "Si#3": "0.700 -0.511 -2.559", "O#4": "-0.197 0.731 -2.106", "O#5": "-1.382 1.545 0.684", "O#6": "1.240 1.996 -0.010"}, "largest_force_left_eV/Å": 0.007}, "electrons_in_r²SCAN": {"net_spin_μB": 0, "least_gap_within_one_spin_at_the_k_point_eV": 4.85, "energies_of_other_net_spins_above_it_unrelaxed_eV": {"2 μB": 5.72}}, "top_of_the_host's_phonon_bands_in_r²SCAN": "1226 cm⁻¹, from the force constants of a perfect cell of 144 sites. Those lack the long-range field of the longest longitudinal optical waves, which may lie higher, or in a gap. Without that field a gap among the optical bands can also close, and a mode in it then isn't listed.", "local_modes": [{"r²SCAN_wavenumber_cm⁻¹": 2044, "degeneracy": 1, "lies": "67% above the host's phonon bands", "motion": "It mainly stretches Si#2–H#1.", "shares_of_its_kinetic_energy": {"H#1": 0.97, "Si#2": 0.02}, "moves_for_a_longest_of_1": {"H#1": "0.19 -0.92 0.34"}, "changes_of_bonds_with_those_moves": {"H#1–Si#2": 1.03}, "direction_of_H#1's_move": "70° from the c axis", "isotopes_in_r²SCAN": [{"change": "D in place of H at H#1", "wavenumber_cm⁻¹": 1470, "shift_cm⁻¹": -574.3, "ratio_of_H's_to_D's": 1.391}, {"change": "³⁰Si in place of ²⁸Si at Si#2", "wavenumber_cm⁻¹": 2043, "shift_cm⁻¹": -1.5}], "anharmonic_in_r²SCAN": {"fundamental_cm⁻¹": 1985, "change_from_the_harmonic_%": -2.9, "first_overtone_cm⁻¹": 3915, "fundamental_with_D_cm⁻¹": 1439, "ratio_of_H's_to_D's": 1.379, "change_in_Si#2–H#1_in_Å_and_energy_in_eV": ["-0.330 1.401", "-0.165 0.265", "0.000 0.000", "0.165 0.163", "0.330 0.530", "0.495 0.991"], "notes": ["Of the terms that are left out, the neighbours' giving way to its mean pull would by itself lower it by roughly 1%."]}, "by_method_cm⁻¹": {"r²SCAN": 2044, "HSE06": 2055, "PBEsol": 1978, "RPBE": 2057}, "methods'_range_as_%_of_their_mean": 3.9}, {"r²SCAN_wavenumber_cm⁻¹": 1290, "degeneracy": 1, "lies": "5% above the host's phonon bands, but so near them that the longest longitudinal optical waves, which the cell lacks, may reach it", "motion": "H#1 moves across its bond to Si#2: a bend, or wag.", "shares_of_its_kinetic_energy": {"H#1": 0.75, "O#5": 0.17}, "moves_for_a_longest_of_1": {"H#1": "-0.38 0.23 0.90", "O#5": "0.11 -0.03 -0.05"}, "direction_of_H#1's_move": "26° from the c axis", "isotopes_in_r²SCAN": [{"change": "D in place of H at H#1", "no_value": "It then mixes with other modes, or no longer counts as local."}, {"change": "¹⁸O in place of ¹⁶O at O#5", "wavenumber_cm⁻¹": 1280, "shift_cm⁻¹": -9.5}], "by_method_cm⁻¹": {"r²SCAN": 1290, "HSE06": 1287, "PBEsol": 1235, "RPBE": 1275}, "methods'_range_as_%_of_their_mean": 4.3}, {"r²SCAN_wavenumber_cm⁻¹": 998, "degeneracy": 1, "lies": "in the gap between the host's phonon bands, from 861 to 1062 cm⁻¹", "shares_of_its_kinetic_energy": {"H#1": 0.39, "O#4": 0.22, "O#6": 0.12, "Si#3": 0.11, "Si#2": 0.03}, "moves_for_a_longest_of_1": {"H#1": "-0.92 -0.27 -0.27", "Si#2": "0.05 0.01 0.02", "Si#3": "-0.05 0.08 0.04", "O#4": "0.08 -0.16 -0.07", "O#5": "-0.04 -0.02 0.01", "O#6": "-0.08 0.07 -0.09"}, "direction_of_H#1's_move": "74° from the c axis", "isotopes_in_r²SCAN": [{"change": "D in place of H at H#1", "no_value": "It then mixes with other modes, or no longer counts as local."}], "by_method_cm⁻¹": {"r²SCAN": 998, "HSE06": 1004, "PBEsol": 962, "RPBE": 953}, "methods'_range_as_%_of_their_mean": 5.2}], "light_atoms_in_r²SCAN": [{"atom": "H#1", "neighbours_Å": {"Si#2": 1.512}, "principal_axes": [{"axis": "0.19 -0.92 0.34", "force_constant_eV/Å²": 15.1, "own_wavenumber_cm⁻¹": 2017, "quartiles_cm⁻¹": [2040, 2040, 2040]}, {"axis": "-0.36 0.26 0.90", "force_constant_eV/Å²": 5.67, "own_wavenumber_cm⁻¹": 1237, "quartiles_cm⁻¹": [1220, 1290, 1290]}, {"axis": "0.92 0.29 0.28", "force_constant_eV/Å²": 3.71, "own_wavenumber_cm⁻¹": 1000, "quartiles_cm⁻¹": [1000, 1020, 1050]}], "harmonic_zero_point_energy_saved_by_D_meV": 76}], "bonds_by_method_Å": {"H#1–Si#2": {"r²SCAN": 1.512, "HSE06": 1.511, "PBEsol": 1.528, "RPBE": 1.509}}, "host_crystal": {"primitive_cell_Å": ["4.9192 0.0000 0.0000", "-2.4596 4.2602 0.0000", "0.0000 0.0000 5.4160"], "supercell_matrices": {"72 sites": [[-1, -2, -1], [1, 2, -1], [2, 0, -1]]}}, "run_times": ["r²SCAN relaxation, force constants and local modes, in VASP, in the small cell (73 atoms): 2,305 s on 16 vCPUs (AMD EPYC).", "HSE06 relaxation and displacements, in VASP, in the small cell (73 atoms): 1,907 s on 16 vCPUs (Intel Xeon).", "PBEsol relaxation and displacements, in VASP, in the small cell (73 atoms): 477 s on 16 vCPUs (AMD EPYC).", "RPBE relaxation and displacements, in VASP, in the small cell (73 atoms): 322 s on 16 vCPUs (Intel Xeon).", "r²SCAN single point at another spin, in VASP, in the small cell (73 atoms): 138 s on 16 vCPUs (AMD EPYC)."]}